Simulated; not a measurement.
{"series": "Ta clusters on Co(0001)", "what_changes": "the number of atoms", "about": "These values are gathered from the members' own records, and the series may have further members that aren't given here. A pair of members is compared in the methods that have both. The methods disagree on it if two put it in opposite orders, each by more than any stated margin, and it's otherwise too close to tell if one is within that margin. Signs are counted likewise. A percentage is null where the mean size is within the margin. Agreement between methods doesn't show that they're right.", "quantities": [{"quantity": "binding of the last atom, against a lone adatom, in eV", "methods_and_checks": ["Slab DFT in our DFT code, on the lowest flat and heaped clusters that a search with learned potentials and DFT found. Each semilocal method relaxed those, and any hybrid's or VASP's values are single points. A positive binding is a gain. One that breaks or much stretches a bond of the slab counts as reacted, and is used only where no other was found, or where most clusters react. A cluster is heaped if an atom sits on top of others, or stands over 1.2 Å above one and clearly further from the slab, so an upright one counts. Any other is called flat, and can be tilted, puckered or even three-dimensional. Either may be a saddle. This method missed our own marks against measurements. In r²SCAN+rVV10, dimers' binding on metals had a median error of 47% (0.09 eV; always guessing the measured median gives 34%), too strong in 6 of 14, with the right sign in 10 of 11 changes over 0.1 eV. Lone atoms' binding, nearly all on metals, had a median error of 26% (0.53 eV; always guessing the measured median gives 15%), too strong in 21 of 26, with the right sign in 48 of 62 changes over 0.1 eV. Whether the flat cluster of six is the lower gave the observed wetting in 50 of 59 pairs, and wrongly said 'wets' in 9 and 'does not wet' in 0, while guessing that metals alone are wetted gets 50. No nitride, silica or passivated face was among these. The search can miss a form's lowest cluster, and the slab, its mesh or a sheet's cell can be too small. A search of twice the effort from another seed, on 25 random pairs whose surface mostly stays intact, ended over 0.1 eV lower for 8 of 129 structures and as much higher for 1 (by at most 1.2 eV, or 11% of that one's binding against free atoms). It found 6 forms that the first hadn't, and missed 3. With a denser mesh (and a metal one layer thicker) or a wider sheet, the binding per atom of 12 clusters of four against free atoms moved by at most 0.09 eV (2%). Heaped less flat moved by at most 0.11 eV (10% of its mean size), but for one case whose new search missed the lowest heap, by 2.0 eV."], "members": [{"member": "2 atoms", "RPBE": 0.0, "r²SCAN+rVV10": -0.07}, {"member": "3 atoms", "RPBE": 0.65, "r²SCAN+rVV10": 0.9}, {"member": "4 atoms", "RPBE": 0.58, "r²SCAN+rVV10": 0.79}], "agreement": {"margin": 0.05, "r²SCAN+rVV10 against RPBE": {"on_each_member's_sign": {"agree": 2, "disagree": 0, "too_close_to_tell": 1}, "on_each_pair's_order": {"agree": 3, "disagree": 0}, "mean_difference": 0.13, "mean_absolute_difference_as_percent_of_the_mean_size": 43.1, "mean_absolute_difference_in_changes_between_members_as_percent_of_their_mean_size": 49.2}}}, {"quantity": "energy per atom over the bulk metal, in eV", "methods_and_checks": ["Slab DFT in our DFT code, on the lowest flat and heaped clusters that a search with learned potentials and DFT found. Each semilocal method relaxed those, and any hybrid's or VASP's values are single points. A positive binding is a gain. One that breaks or much stretches a bond of the slab counts as reacted, and is used only where no other was found, or where most clusters react. A cluster is heaped if an atom sits on top of others, or stands over 1.2 Å above one and clearly further from the slab, so an upright one counts. Any other is called flat, and can be tilted, puckered or even three-dimensional. Either may be a saddle. This method missed our own marks against measurements. In r²SCAN+rVV10, dimers' binding on metals had a median error of 47% (0.09 eV; always guessing the measured median gives 34%), too strong in 6 of 14, with the right sign in 10 of 11 changes over 0.1 eV. Lone atoms' binding, nearly all on metals, had a median error of 26% (0.53 eV; always guessing the measured median gives 15%), too strong in 21 of 26, with the right sign in 48 of 62 changes over 0.1 eV. Whether the flat cluster of six is the lower gave the observed wetting in 50 of 59 pairs, and wrongly said 'wets' in 9 and 'does not wet' in 0, while guessing that metals alone are wetted gets 50. No nitride, silica or passivated face was among these. The search can miss a form's lowest cluster, and the slab, its mesh or a sheet's cell can be too small. A search of twice the effort from another seed, on 25 random pairs whose surface mostly stays intact, ended over 0.1 eV lower for 8 of 129 structures and as much higher for 1 (by at most 1.2 eV, or 11% of that one's binding against free atoms). It found 6 forms that the first hadn't, and missed 3. With a denser mesh (and a metal one layer thicker) or a wider sheet, the binding per atom of 12 clusters of four against free atoms moved by at most 0.09 eV (2%). Heaped less flat moved by at most 0.11 eV (10% of its mean size), but for one case whose new search missed the lowest heap, by 2.0 eV."], "members": [{"member": "2 atoms", "RPBE": 1.47, "r²SCAN+rVV10": 1.77}, {"member": "3 atoms", "RPBE": 1.25, "r²SCAN+rVV10": 1.46}, {"member": "4 atoms", "RPBE": 1.16, "r²SCAN+rVV10": 1.33}], "agreement": {"margin": 0.04, "r²SCAN+rVV10 against RPBE": {"on_each_member's_sign": {"agree": 3, "disagree": 0}, "on_each_pair's_order": {"agree": 3, "disagree": 0}, "mean_difference": 0.227, "mean_absolute_difference_as_percent_of_the_mean_size": 17.5, "mean_absolute_difference_in_changes_between_members_as_percent_of_their_mean_size": 41.9}}}]}